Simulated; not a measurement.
{"formula": "La5InAl5", "space_group": "P-6m2", "property": "orbital make-up of the electronic states", "method": {"name": "r²SCAN, with Löwdin's projections of the states", "program": "our DFT code", "known_error": "In our tests on 61 crystals, our DFT code and VASP agreed within 0.05 eV on a centre and 1 point on a share nine times in ten, but another choice of orbitals often changes a share by 10 to 60% of itself, and typically moves a centre by 0.1 eV, or by 0.3 for an early metal's d and 0.7 for a metal's p."}, "notes": ["Our DFT code projects the states on free atoms' orbitals, made orthogonal by Löwdin's method, and our own script averages over energy, so counts and shares are approximate.", "A shell's centre is the mean energy of the middle 80% of its filled states, over all its element's atoms, and its marks are the means around their 10% and 90% points. Its count includes its share of the bonds, so a formally empty shell has one too.", "Energies are from the Fermi level, and states are counted down to −12 eV, or −17 for La 5d, In 5s, In 5p and Al 3p. A shell may have gaps between its marks, so its centre is a mean and needn't be a level. Weight in a distant band can pull a mark far out, and the centre too.", "Densities of states are of both spins, and are converged to about 5%, except beside narrow peaks and in dips. Those at the Fermi level are averaged over about 0.1 eV, so beside a steep edge they take in its tail.", "The rest of the states lies in shells that aren't named, such as most elements' outer s, or in no orbital, as between the atoms. Most metals' empty p shells aren't projected on, so their neighbours' counts and shares take in part of that weight.", "The d shell of La is wide enough to take in part of the neighbours' states, so its weight in the filled states and at the Fermi level can be too high.", "The f shell of La is empty in the free atom, so its count is mixed in from other states, and its weight in the filled states and at the Fermi level depends much on the projection.", "These states are calculated without spin–orbit coupling, which would split In 5p."], "values": {"filled_shells": {"La 5d": {"electrons_per_atom": 2.2, "centre_eV": -1.62, "lower_mark_eV": -4.8, "upper_mark_eV": -0.2}, "La 4f": {"electrons_per_atom": 0.1, "centre_eV": -1.02, "lower_mark_eV": -3.3, "upper_mark_eV": -0.1}, "In 5s": {"electrons_per_atom": 1.2, "centre_eV": -5.08, "lower_mark_eV": -5.4, "upper_mark_eV": -4.3}, "In 5p": {"electrons_per_atom": 2.2, "centre_eV": -1.06, "lower_mark_eV": -2.1, "upper_mark_eV": -0.4}, "Al 3p": {"electrons_per_atom": 2.1, "centre_eV": -2.59, "lower_mark_eV": -6.5, "upper_mark_eV": -0.6}}, "states_at_the_fermi_level_per_eV_per_atom": 0.68, "mean_states_per_eV_per_atom_in_ranges_from_the_fermi_level": {"−1.5 to 0 eV": 0.74, "−0.3 to 0 eV": 0.77, "0 to 0.3 eV": 0.71, "0 to 1.5 eV": 0.89}, "shares_at_the_fermi_level_percent": {"La 5d": 62, "Al 3p": 19, "La 4f": 6, "In 5p": 4, "the rest": 8}, "states_at_the_fermi_level_per_eV_per_atom_of_its_element": {"La 5d": 0.93, "La 4f": 0.093, "In 5s": 0.035, "In 5p": 0.32, "Al 3p": 0.28}}, "structure": {"cell": {"a": 5.662, "c": 10.54}, "sites": [["La", "1a", 0, 0, 0], ["La", "2h", "1/3", "2/3", 0.3217], ["La", "2i", "2/3", "1/3", 0.2054], ["In", "1c", "1/3", "2/3", 0], ["Al", "2g", 0, 0, 0.2956], ["Al", "3k", 0.8277, 0.1723, 0.5]], "relaxed_in": "r²SCAN", "starting_structure": "a guess, made by putting other elements into another crystal's structure, and relaxing or resizing it with learned potentials"}, "ground_state": {"method": "r²SCAN", "program": "our DFT code", "energy_above_hull_meV_per_atom": 0, "magnetic_order": "none"}, "notes_on_the_results": {"notes": ["Within 1.5 eV of the Fermi level the density of states, per eV and atom and averaged over about 0.1 eV, is highest (1.74) at the upper end of that range. Within 1.5 eV of the Fermi level it is lowest (0.50) at −0.35 eV."]}, "run_times": {"this_property": ["Our DFT code, r²SCAN single point with density of states (11 atoms, 196 k-points, 1,372-point k-mesh for the density of states): 27 s on 16 vCPUs (AMD EPYC)."]}}